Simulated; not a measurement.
{"series": "Adsorption of SiH4 on rutile TiO₂(110)", "what_changes": "how the surface is ended", "about": "These values are gathered from the members' own records, and the series may have further members that aren't given here. A pair of members is compared in the methods that have both. The methods disagree on it if two put it in opposite orders, each by more than any stated margin, and it's otherwise too close to tell if one is within that margin. Signs are counted likewise. A percentage is null where the mean size is within the margin. Agreement between methods doesn't show that they're right.", "quantities": [{"quantity": "adsorption energy, in eV", "methods_and_checks": ["Plane-wave PAW DFT, with one adsorbate in a periodic slab's cell. A learned potential proposed the poses, r²SCAN+rVV10 relaxed the best, and the other functionals took its lowest structure, which they relaxed again on metals and left as it was elsewhere, so another form may be lower in them. Each value is for the lowest structure found in which the adsorbate stays whole, counted from the clean slab and the free adsorbate, and is negative for binding. A member that reacted in every start, or in effect in its lowest structure, is missing. Reactions weren't searched for and no barrier was calculated, so a member with no remark on a lower product may be only metastable too. Members can also differ in their cell, as each one's coverage shows, and unlike surfaces in their slab's thickness and in how fully they're ended."], "members": [{"member": "bare rutile TiO₂(110)", "note": "0.9 per nm²; H partly bonded to the surface's Ti at 2.39 Å; the search also met a lower product of a reaction, at -1.47 eV in r²SCAN+rVV10; that product may have a partly filled band, so its energy may depend more than usual on the coverage; its class is unchecked against measurements; its own record has a doubt", "r²SCAN+rVV10": -0.48, "rev-vdW-DF2": -0.4, "RPBE-D3": -0.44, "HSE06-D3": -0.57, "ωB97M-V": -0.51}, {"member": "chlorinated rutile TiO₂(110), with 2.6 terminal Cl and 2.6 bridging Cl per nm²", "note": "0.9 per nm²; H bonded to the surface's Ti at 2.19 Å; the search also met a lower product of a reaction, at -1.62 eV in r²SCAN+rVV10; its class is unchecked against measurements", "r²SCAN+rVV10": -0.56, "rev-vdW-DF2": -0.48, "RPBE-D3": -0.52, "HSE06-D3": -0.68, "ωB97M-V": -0.63}, {"member": "fluorinated rutile TiO₂(110), with 5.2 terminal F and 5.2 bridging F per nm²", "note": "0.9 per nm²; no bond to the surface; counted from a metastable form of the clean slab; the search also met a lower product of a reaction, at -2.32 eV in r²SCAN+rVV10; that product may have a partly filled band, so its energy may depend more than usual on the coverage; its class is unchecked against measurements; its own record has a doubt", "r²SCAN+rVV10": -0.18, "rev-vdW-DF2": -0.15, "RPBE-D3": -0.19, "HSE06-D3": -0.26, "ωB97M-V": -0.2}], "agreement": {"margin": 0.05, "all methods": {"on_each_member's_sign": {"agree": 3, "disagree": 0}, "on_each_pair's_order": {"agree": 3, "disagree": 0}}, "rev-vdW-DF2 against r²SCAN+rVV10": {"on_each_member's_sign": {"agree": 3, "disagree": 0}, "on_each_pair's_order": {"agree": 3, "disagree": 0}, "mean_difference": 0.0633, "mean_absolute_difference_as_percent_of_the_mean_size": 15.6, "mean_absolute_difference_in_changes_between_members_as_percent_of_their_mean_size": 13.2}, "RPBE-D3 against r²SCAN+rVV10": {"on_each_member's_sign": {"agree": 3, "disagree": 0}, "on_each_pair's_order": {"agree": 3, "disagree": 0}, "mean_difference": 0.0233, "mean_absolute_difference_as_percent_of_the_mean_size": 7.4, "mean_absolute_difference_in_changes_between_members_as_percent_of_their_mean_size": 13.2}, "HSE06-D3 against r²SCAN+rVV10": {"on_each_member's_sign": {"agree": 3, "disagree": 0}, "on_each_pair's_order": {"agree": 3, "disagree": 0}, "mean_difference": -0.0967, "mean_absolute_difference_as_percent_of_the_mean_size": 23.8, "mean_absolute_difference_in_changes_between_members_as_percent_of_their_mean_size": 10.5}, "ωB97M-V against r²SCAN+rVV10": {"on_each_member's_sign": {"agree": 3, "disagree": 0}, "on_each_pair's_order": {"agree": 3, "disagree": 0}, "mean_difference": -0.04, "mean_absolute_difference_as_percent_of_the_mean_size": 9.8, "mean_absolute_difference_in_changes_between_members_as_percent_of_their_mean_size": 13.2}}}]}